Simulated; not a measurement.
{"material": "P-62m NaO(0001) on Pnma SrCO₃(001)", "family": "junctions of semiconductors and insulators", "design": {"substrate": "SrCO3", "film": "NaO", "fit": 1}, "method": "One abrupt interface between two stoichiometric slabs in vacuum, at 0 K, with the film strained to the substrate. Indices are on the axes of each space group's standard setting. Each crystal was relaxed beforehand in r²SCAN+rVV10 in VASP. The learned potential PET-MAD ranked its faces and endings, and with D3 chose the arrangement, and but for magnetic metals and some other magnets set the film's thinning and inner displacements and each slab's far face, which DFT holds as they are. r²SCAN+rVV10 in our DFT code (PAW, 480 eV, dipole correction) relaxed up to 6 Å on each side of the interface, and the same atoms of each slab alone, for up to three pairs of endings. The values are those of the pair with the highest work of separation less the cost of its two cuts, which is the potential's less what the bare slabs gain in DFT. Band edges are those of the unstrained bulk crystals in HSE06, plus any spin–orbit shift from r²SCAN in VASP, lined up by the atoms' potentials in each slab's middle, and followed to the interface along any field there.", "check_against_measurements": {"summary": "The valence offsets were compared with published measurements on 103 pairs, whatever face was measured, and the conduction offsets on 40, many of them derived from measured gaps. They were 0.91 and 0.93 eV off (root mean square). Half of the valence offsets were within 0.38 eV, but 19 missed by over 1 eV, and the worst by 3.9 eV. Sorted afterwards, those with a face that is said to be made neutral by a partly filled plane, or with a warning of a field, did no better than predicting no change, and those with a gap of over 6 eV were about 1.2 eV off. The work and the dipole are unchecked. About a fifth of the library was added after this comparison: most of its magnets, ordered alloys and semimetals, every crystal of over 24 atoms, and those with Pr, Nd or a noble gas.", "properties": {"valence offset": {"bar": "missed, with a mean error in a change of 0.92 eV, against a bar of 0.35 and 1.76 for predicting no change", "least_change_taken_as_resolved": "0.95 eV"}, "conduction offset": {"bar": "missed, with a mean error in a change of 0.70 eV, against a bar of 0.35 and 1.42 for predicting no change", "least_change_taken_as_resolved": "0.95 eV"}}}, "warnings": ["Nothing tests how far the two crystals would react in time, or whether this interface could be grown. Other faces, endings or oxygen contents can give very different values."], "caution": "Some of these results are doubtful; see the notes after them.", "substrate": {"formula": "SrCO3", "space_group": "Pnma", "lattice_lengths_A": [5.914, 5.107, 8.407], "face": "(001)", "cells_in_the_ending": 1, "outer_planes_before_relaxing": "SrO, O₂ at 0.8 Å, C₂ at 1.4 Å, O₂ at 2.0 Å", "on_the_relaxed_bare_face": "each element's outermost atom lies at a depth of 0.0 Å for O, 0.2 Å for Sr and 1.3 Å for C", "hse06_gap_eV": 6.4, "r2scan_rvv10_gap_without_spin_orbit_coupling_eV": 5.05, "spin_orbit_coupling_included": true, "bare_ionisation_energy_eV": 5.79, "bare_electron_affinity_eV": -0.61}, "film": {"formula": "NaO", "space_group": "P-62m", "lattice_lengths_A": [6.106, 6.106, 4.4], "face": "(0001)", "cells_in_the_ending": 2, "outer_planes_before_relaxing": "O₂, Na₃ at 0.8 Å, O₂ at 1.5 Å, O₂ at 2.2 Å", "on_the_relaxed_bare_face": "each element's outermost atom lies at a depth of 0.0 Å for O and 0.0 Å for Na", "note": "The lattice lengths are the unstrained crystal's, and the bare levels the strained film's.", "hse06_gap_eV": 3.98, "r2scan_rvv10_gap_without_spin_orbit_coupling_eV": 2.45, "spin_orbit_coupling_included": false, "bare_ionisation_energy_eV": 4.46, "bare_electron_affinity_eV": 0.48}, "fit": "2 cells of NaO(0001) on 2 of SrCO₃(001), with [11-20] along [100], in 60.4 Å² and 220 atoms; the film is strained by −3.1% and −3.4% in the plane and +1.8% along its normal", "values": {"valence_offset_eV": 1.98, "conduction_offset_eV": -0.44, "work_of_separation_J_per_m2": 0.96, "shortest_distance_across_A": 2.22, "interface_dipole_eV": 0.65, "alignment": "straddling (type I), with the lower conduction edge in NaO and the higher valence edge in NaO"}, "standard_errors": {}, "definitions": {"valence_offset_eV": "The film's valence edge less the substrate's.", "conduction_offset_eV": "The film's conduction edge less the substrate's.", "work_of_separation_J_per_m2": "The energy to part the interface into two relaxed slabs, with the film still strained.", "shortest_distance_across_A": "The shortest distance between an atom of the substrate and one of the film.", "interface_dipole_eV": "How far joining raises the film's levels against the substrate's, from where a common vacuum level puts them."}, "search": ["the learned potential PET-MAD, with D3's dispersion, relaxed 32 placings, and has a work of separation of 1.09 J/m² for this one", "SrCO₃ ends, before relaxing and in one cell of its face, in SrO, O₂ at 0.8 Å, C₂ at 1.4 Å, O₂ at 2.0 Å", "NaO(0001) is made neutral by a partly filled outer plane, and ends, before relaxing and in 2 cells of its face, in O₂, Na₃ at 0.8 Å, O₂ at 1.5 Å, O₂ at 2.2 Å"], "other_endings": [], "bonding": "shortest distance across 2.22 Å (Na–O, the film's atom first); contacts within 1.17 times their covalent radii and 0.7 Å of both atoms' shortest: Na–O 8.3 per nm² at 2.22–2.46 Å, O–Sr 5.0 per nm² at 2.42–2.46 Å, Na–C 1.7 per nm² at 2.74 Å, Na–Sr 1.7 per nm² at 4.21 Å", "structure": {"cell_A": [[0.0, 5.914, 0.0], [-10.215, 0.0, 0.0], [0.0, 0.0, 57.6]], "symbols": "Sr O O O C C O O O Sr Sr O O O C C O O O Sr Sr O O O C C O O O Sr Sr O O O C C O O O Sr Sr O O O C C O O O Sr Sr O O O C C O O O Sr Sr O O O C C O O O Sr Sr O O O C C O O O Sr Sr O O O C C O O O Sr Sr O O O C C O O O Sr O O Na Na Na O O O O Na Na Na Na Na Na O O O O O O Na Na Na Na Na Na O O O O O O Na Na Na Na Na Na O O O O O O Na Na Na Na Na Na O O O O O O Na Na Na Na Na Na O O O O O O Na Na Na Na Na Na O O O O O O Na Na Na Na Na Na O O O O O O Na Na Na Na Na Na O O O O O O Na Na Na Na Na Na O O O O Na Na Na O O", "substrate_atoms": 100, "positions_from_the_learned_potential_A": [[-3.83, 1.6, 6.9], [-1.28, 0.75, 6.66], [-0.15, 3.47, 7.51], [-2.4, 3.47, 7.5], [-1.28, 0.56, 7.91], [-1.28, 3.49, 8.13], [-0.17, 0.5, 8.58], [-2.39, 0.51, 8.58], [-1.28, 3.57, 9.42], [-3.83, 4.47, 9.46], [-1.28, 1.45, 10.85], [-3.83, 2.36, 10.89], [-4.95, 5.39, 11.67], [-2.71, 5.39, 11.67], [-3.83, 2.43, 12.17], [-3.83, 5.39, 12.32], [-4.95, 2.43, 12.82], [-2.71, 2.43, 12.82], [-3.83, 5.33, 13.61], [-1.28, 4.4, 13.65], [-3.83, 1.52, 15.05], [-1.28, 0.59, 15.09], [-0.16, 3.48, 15.87], [-2.4, 3.48, 15.87], [-1.28, 0.53, 16.38], [-1.28, 3.48, 16.52], [-0.16, 0.53, 17.03], [-2.4, 0.53, 17.03], [-1.28, 3.54, 17.81], [-3.83, 4.48, 17.85], [-1.28, 1.44, 19.26], [-3.83, 2.37, 19.29], [-4.95, 5.39, 20.08], [-2.71, 5.39, 20.08], [-3.83, 2.43, 20.58], [-3.83, 5.39, 20.73], [-4.95, 2.43, 21.23], [-2.71, 2.43, 21.23], [-3.83, 5.31, 22.01], [-1.28, 4.41, 22.02], [-3.81, 1.48, 23.44], [-1.24, 0.6, 23.53], [-0.12, 3.5, 24.21], [-2.34, 3.49, 24.31], [-1.25, 0.62, 24.82], [-1.21, 3.49, 24.91], [-0.13, 0.63, 25.47], [-2.37, 0.68, 25.45], [-1.13, 3.57, 26.19], [-3.56, 4.52, 26.41], [-8.94, 1.6, 6.9], [-6.39, 0.75, 6.66], [-5.26, 3.47, 7.51], [-7.51, 3.47, 7.5], [-6.38, 0.56, 7.91], [-6.39, 3.49, 8.13], [-5.27, 0.5, 8.58], [-7.49, 0.51, 8.58], [-6.39, 3.57, 9.42], [-8.94, 4.47, 9.46], [-6.38, 1.45, 10.85], [-8.94, 2.36, 10.89], [-10.06, 5.39, 11.67], [-7.82, 5.39, 11.67], [-8.94, 2.43, 12.17], [-8.94, 5.39, 12.32], [-10.06, 2.43, 12.82], [-7.82, 2.43, 12.82], [-8.94, 5.33, 13.61], [-6.38, 4.4, 13.65], [-8.94, 1.52, 15.05], [-6.38, 0.59, 15.09], [-5.27, 3.48, 15.87], [-7.5, 3.48, 15.87], [-6.38, 0.53, 16.38], [-6.38, 3.48, 16.52], [-5.27, 0.53, 17.03], [-7.5, 0.53, 17.03], [-6.38, 3.54, 17.81], [-8.94, 4.48, 17.85], [-6.38, 1.44, 19.26], [-8.94, 2.37, 19.29], [-10.06, 5.39, 20.08], [-7.82, 5.39, 20.08], [-8.94, 2.43, 20.58], [-8.94, 5.39, 20.73], [-10.06, 2.43, 21.23], [-7.82, 2.43, 21.23], [-8.94, 5.32, 22.01], [-6.39, 4.4, 21.99], [-8.89, 1.54, 23.41], [-6.43, 0.57, 23.42], [-5.24, 3.01, 24.91], [-7.33, 3.5, 24.25], [-6.35, 0.35, 24.68], [-6.46, 3.3, 25.18], [-5.21, 0.06, 25.2], [-7.4, 0.48, 25.42], [-6.83, 3.41, 26.41], [-8.97, 4.59, 25.95], [-7.42, 2.68, 49.88], [-9.82, 5.66, 50.94], [-9.12, 3.61, 50.92], [-0.77, 1.34, 49.95], [-7.72, 0.39, 50.23], [-8.73, 2.17, 49.29], [-9.86, 5.29, 49.45], [-2.38, 2.45, 48.75], [-5.82, 5.64, 48.67], [-8.35, 4.03, 48.13], [-1.25, 4.27, 48.12], [-9.66, 0.96, 47.77], [-3.71, 0.82, 48.04], [-6.74, 1.59, 47.96], [-4.62, 3.85, 48.08], [-1.53, 2.0, 47.55], [-6.54, 5.18, 47.38], [-8.3, 2.19, 46.43], [-9.94, 5.07, 46.5], [-3.15, 5.02, 46.62], [-4.92, 2.12, 46.56], [-10.2, 3.02, 45.74], [-1.5, 0.37, 45.82], [-8.03, 0.07, 45.73], [-5.07, 0.02, 45.8], [-6.56, 3.4, 45.76], [-2.95, 2.93, 45.88], [-8.26, 2.15, 44.9], [-9.97, 5.11, 44.97], [-3.16, 5.04, 45.08], [-4.87, 2.12, 45.03], [-1.46, 2.13, 44.29], [-6.57, 5.09, 44.29], [-8.45, 3.98, 43.53], [-1.46, 4.32, 43.53], [-9.79, 1.03, 43.53], [-3.35, 1.03, 43.53], [-6.56, 1.36, 43.53], [-4.68, 3.99, 43.53], [-1.46, 2.13, 42.77], [-6.57, 5.09, 42.77], [-8.27, 2.13, 42.06], [-9.97, 5.08, 42.06], [-3.16, 5.09, 42.06], [-4.86, 2.13, 42.06], [-10.17, 3.0, 41.29], [-1.46, 0.39, 41.29], [-8.07, 0.05, 41.29], [-5.06, 0.04, 41.29], [-6.57, 3.34, 41.29], [-2.97, 3.0, 41.29], [-8.27, 2.13, 40.52], [-9.97, 5.08, 40.52], [-3.16, 5.08, 40.52], [-4.86, 2.13, 40.52], [-1.46, 2.13, 39.81], [-6.57, 5.09, 39.81], [-8.45, 3.98, 39.05], [-1.46, 4.32, 39.05], [-9.79, 1.03, 39.05], [-3.35, 1.03, 39.05], [-6.56, 1.36, 39.05], [-4.68, 3.99, 39.05], [-1.46, 2.13, 38.29], [-6.57, 5.09, 38.29], [-8.27, 2.13, 37.58], [-9.97, 5.08, 37.58], [-3.16, 5.09, 37.58], [-4.86, 2.13, 37.58], [-10.17, 3.0, 36.81], [-1.46, 0.39, 36.81], [-8.07, 0.05, 36.81], [-5.06, 0.04, 36.81], [-6.57, 3.34, 36.81], [-2.97, 3.0, 36.81], [-8.27, 2.13, 36.04], [-9.97, 5.08, 36.04], [-3.16, 5.08, 36.04], [-4.86, 2.13, 36.04], [-1.46, 2.13, 35.33], [-6.57, 5.09, 35.33], [-8.45, 3.98, 34.57], [-1.46, 4.32, 34.57], [-9.79, 1.03, 34.57], [-3.35, 1.03, 34.57], [-6.56, 1.36, 34.57], [-4.68, 3.99, 34.57], [-1.46, 2.13, 33.81], [-6.57, 5.09, 33.81], [-8.25, 2.1, 33.1], [-10.0, 5.06, 33.14], [-3.18, 5.11, 33.12], [-4.85, 2.17, 33.16], [-10.18, 2.95, 32.32], [-1.47, 0.4, 32.26], [-8.09, 5.89, 32.3], [-5.08, 0.12, 32.36], [-6.59, 3.37, 32.27], [-2.9, 3.04, 32.31], [-8.24, 2.05, 31.58], [-10.02, 5.02, 31.62], [-3.21, 5.15, 31.6], [-4.84, 2.2, 31.63], [-1.33, 2.12, 30.66], [-6.82, 5.01, 30.54], [-8.81, 3.74, 30.17], [-1.87, 4.2, 29.77], [-9.64, 0.79, 30.16], [-3.43, 1.3, 29.91], [-6.39, 1.33, 30.06], [-4.57, 4.23, 30.13], [-0.51, 2.52, 29.42], [-7.74, 5.55, 29.44], [-4.37, 5.74, 28.4], [-5.12, 2.63, 28.83], [-5.23, 1.54, 26.97], [-6.22, 4.52, 28.2], [-1.75, 1.67, 27.53], [-2.86, 5.69, 28.42], [-3.75, 2.85, 28.25]], "relaxed_positions_A": [[-3.83, 1.6, 6.9], [-1.28, 0.75, 6.66], [-0.15, 3.47, 7.51], [-2.4, 3.47, 7.5], [-1.28, 0.56, 7.91], [-1.28, 3.49, 8.13], [-0.17, 0.5, 8.58], [-2.39, 0.51, 8.58], [-1.28, 3.57, 9.42], [-3.83, 4.47, 9.46], [-1.28, 1.45, 10.85], [-3.83, 2.36, 10.89], [-4.95, 5.39, 11.67], [-2.71, 5.39, 11.67], [-3.83, 2.43, 12.17], [-3.83, 5.39, 12.32], [-4.95, 2.43, 12.82], [-2.71, 2.43, 12.82], [-3.83, 5.33, 13.61], [-1.28, 4.4, 13.65], [-3.83, 1.52, 15.05], [-1.28, 0.59, 15.09], [-0.16, 3.48, 15.87], [-2.4, 3.48, 15.87], [-1.28, 0.53, 16.38], [-1.28, 3.48, 16.52], [-0.16, 0.53, 17.03], [-2.4, 0.53, 17.03], [-1.28, 3.54, 17.81], [-3.83, 4.48, 17.85], [-1.28, 1.44, 19.26], [-3.83, 2.37, 19.29], [-4.95, 5.39, 20.08], [-2.71, 5.39, 20.08], [-3.83, 2.43, 20.58], [-3.83, 5.39, 20.73], [-4.95, 2.43, 21.23], [-2.71, 2.43, 21.23], [-3.83, 5.31, 22.01], [-1.28, 4.42, 22.06], [-3.8, 1.5, 23.46], [-1.25, 0.61, 23.54], [-0.12, 3.52, 24.24], [-2.35, 3.49, 24.3], [-1.25, 0.61, 24.83], [-1.23, 3.5, 24.93], [-0.12, 0.6, 25.46], [-2.36, 0.67, 25.46], [-1.16, 3.57, 26.21], [-3.61, 4.53, 26.41], [-8.94, 1.6, 6.9], [-6.39, 0.75, 6.66], [-5.26, 3.47, 7.51], [-7.51, 3.47, 7.5], [-6.38, 0.56, 7.91], [-6.39, 3.49, 8.13], [-5.27, 0.5, 8.58], [-7.49, 0.51, 8.58], [-6.39, 3.57, 9.42], [-8.94, 4.47, 9.46], [-6.38, 1.45, 10.85], [-8.94, 2.36, 10.89], [-10.06, 5.39, 11.67], [-7.82, 5.39, 11.67], [-8.94, 2.43, 12.17], [-8.94, 5.39, 12.32], [-10.06, 2.43, 12.82], [-7.82, 2.43, 12.82], [-8.94, 5.33, 13.61], [-6.38, 4.4, 13.65], [-8.94, 1.52, 15.05], [-6.38, 0.59, 15.09], [-5.27, 3.48, 15.87], [-7.5, 3.48, 15.87], [-6.38, 0.53, 16.38], [-6.38, 3.48, 16.52], [-5.27, 0.53, 17.03], [-7.5, 0.53, 17.03], [-6.38, 3.54, 17.81], [-8.94, 4.48, 17.85], [-6.38, 1.44, 19.26], [-8.94, 2.37, 19.29], [-10.06, 5.39, 20.08], [-7.82, 5.39, 20.08], [-8.94, 2.43, 20.58], [-8.94, 5.39, 20.73], [-10.06, 2.43, 21.23], [-7.82, 2.43, 21.23], [-8.94, 5.32, 22.01], [-6.38, 4.38, 22.04], [-8.92, 1.54, 23.43], [-6.46, 0.6, 23.38], [-5.28, 3.17, 24.62], [-7.46, 3.55, 24.25], [-6.37, 0.42, 24.65], [-6.46, 3.4, 25.07], [-5.22, 0.17, 25.17], [-7.42, 0.52, 25.39], [-6.69, 3.51, 26.33], [-8.97, 4.58, 26.03], [-7.48, 2.69, 49.9], [-9.88, 5.67, 50.96], [-9.18, 3.63, 50.94], [-0.84, 1.35, 49.97], [-7.79, 0.4, 50.25], [-8.8, 2.18, 49.31], [-9.93, 5.3, 49.47], [-2.45, 2.47, 48.77], [-5.89, 5.65, 48.69], [-8.42, 4.05, 48.15], [-1.32, 4.28, 48.14], [-9.73, 0.98, 47.79], [-3.78, 0.83, 48.06], [-6.81, 1.61, 47.98], [-4.69, 3.86, 48.1], [-1.6, 2.01, 47.57], [-6.6, 5.2, 47.4], [-8.37, 2.2, 46.45], [-10.01, 5.09, 46.52], [-3.22, 5.03, 46.64], [-4.99, 2.14, 46.58], [-10.27, 3.04, 45.76], [-1.57, 0.39, 45.84], [-8.1, 0.09, 45.75], [-5.14, 0.03, 45.82], [-6.63, 3.41, 45.78], [-3.02, 2.95, 45.9], [-8.33, 2.17, 44.92], [-10.04, 5.12, 44.99], [-3.23, 5.05, 45.1], [-4.94, 2.14, 45.05], [-1.53, 2.14, 44.31], [-6.64, 5.1, 44.31], [-8.52, 4.0, 43.55], [-1.52, 4.33, 43.55], [-9.85, 1.05, 43.55], [-3.42, 1.04, 43.55], [-6.63, 1.38, 43.55], [-4.75, 4.0, 43.55], [-1.53, 2.14, 42.79], [-6.64, 5.1, 42.79], [-8.34, 2.14, 42.08], [-10.04, 5.1, 42.08], [-3.23, 5.1, 42.08], [-4.93, 2.14, 42.08], [-10.24, 3.02, 41.31], [-1.53, 0.4, 41.31], [-8.14, 0.06, 41.31], [-5.13, 0.06, 41.31], [-6.63, 3.36, 41.31], [-3.03, 3.02, 41.31], [-8.34, 2.14, 40.54], [-10.04, 5.1, 40.54], [-3.23, 5.1, 40.54], [-4.93, 2.14, 40.54], [-1.53, 2.14, 39.83], [-6.64, 5.1, 39.83], [-8.52, 4.0, 39.07], [-1.52, 4.33, 39.07], [-9.85, 1.05, 39.07], [-3.42, 1.04, 39.07], [-6.63, 1.38, 39.07], [-4.75, 4.0, 39.07], [-1.53, 2.14, 38.31], [-6.64, 5.1, 38.31], [-8.34, 2.14, 37.6], [-10.04, 5.1, 37.6], [-3.23, 5.1, 37.6], [-4.93, 2.14, 37.6], [-10.24, 3.02, 36.83], [-1.53, 0.4, 36.83], [-8.14, 0.06, 36.83], [-5.13, 0.06, 36.83], [-6.63, 3.36, 36.83], [-3.03, 3.02, 36.83], [-8.34, 2.14, 36.06], [-10.04, 5.1, 36.06], [-3.23, 5.1, 36.06], [-4.93, 2.14, 36.06], [-1.53, 2.14, 35.35], [-6.64, 5.1, 35.35], [-8.52, 4.0, 34.59], [-1.52, 4.33, 34.59], [-9.85, 1.05, 34.59], [-3.42, 1.04, 34.59], [-6.63, 1.38, 34.59], [-4.75, 4.0, 34.59], [-1.53, 2.14, 33.83], [-6.64, 5.1, 33.83], [-8.31, 2.12, 33.1], [-10.09, 5.08, 33.11], [-3.24, 5.12, 33.14], [-4.91, 2.18, 33.16], [-10.25, 2.96, 32.33], [-1.55, 0.45, 32.28], [-8.16, 5.89, 32.3], [-5.14, 0.11, 32.35], [-6.64, 3.39, 32.26], [-2.98, 3.04, 32.33], [-8.3, 2.06, 31.58], [-10.12, 5.04, 31.58], [-3.25, 5.16, 31.61], [-4.9, 2.21, 31.62], [-1.41, 2.16, 30.63], [-6.93, 5.02, 30.47], [-8.87, 3.75, 30.15], [-1.69, 4.41, 30.01], [-9.69, 0.85, 30.15], [-3.55, 1.33, 29.87], [-6.51, 1.34, 30.11], [-4.46, 4.2, 30.02], [-0.59, 2.57, 29.4], [-7.85, 5.57, 29.36], [-4.39, 5.75, 28.35], [-5.27, 2.57, 28.86], [-5.43, 1.5, 27.0], [-6.25, 4.49, 28.27], [-1.92, 1.7, 27.61], [-2.9, 5.59, 28.49], [-3.99, 2.8, 28.11]], "largest_force_eV_per_A": 0.179}, "notes_on_the_results": {"warnings": ["NaO's bare levels, and so the dipole, are those of its partly filled plane, and may be far from a real surface's. So may the line-up, where the crystals hardly bond.", "The joined cell has rearranged, moving an atom of Na in NaO by 1.7 Å, and another search could end elsewhere.", "Alone, the slab of NaO has rearranged, moving an atom of O by 1.6 Å, much as in the joined cell. Its bare levels are that slab's, and the work is measured against it."]}, "run_times": ["structure search with the learned potential PET-MAD and D3 (220 atoms): 859 s on 16 vCPUs (AMD EPYC).", "r²SCAN+rVV10 potentials and edges of a bulk crystal in our DFT code, 2 runs (12 to 20 atoms): 7 s each on 16 vCPUs (AMD EPYC).", "HSE06 band edges of a bulk crystal in our DFT code, 2 runs (12 to 20 atoms): 8 to 9 s each on 16 vCPUs (AMD EPYC).", "r²SCAN+rVV10 relaxation of a slab in our DFT code, 3 runs (100 to 220 atoms): 87 to 1,158 s each on 16 vCPUs (AMD EPYC).", "r²SCAN+rVV10 single point of a slab in our DFT code, 3 runs (100 to 220 atoms): 35 to 176 s each on 16 vCPUs (AMD EPYC)."]}